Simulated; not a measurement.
{"formula": "Hf6AuIn", "space_group": "Pm-3", "property": "orbital make-up of the electronic states", "method": {"name": "r²SCAN, with Löwdin's projections of the states", "program": "our DFT code", "known_error": "In our tests on 61 crystals, our DFT code and VASP agreed within 0.05 eV on a centre and 1 point on a share nine times in ten, but another choice of orbitals often changes a share by 10 to 60% of itself, and typically moves a centre by 0.1 eV, or by 0.3 for an early metal's d and 0.7 for a metal's p."}, "notes": ["Our DFT code projects the states on free atoms' orbitals, made orthogonal by Löwdin's method, and our own script averages over energy, so counts and shares are approximate.", "A shell's centre is the mean energy of the middle 80% of its filled states, over all its element's atoms, and its marks are the means around their 10% and 90% points. Its count includes its share of the bonds, so a formally empty shell has one too.", "Energies are from the Fermi level, and states are counted down to −12 eV, or −17 for Hf 5d, In 5s and In 5p. A shell may have gaps between its marks, so its centre is a mean and needn't be a level. Weight in a distant band can pull a mark far out, and the centre too.", "Densities of states are of both spins, and are converged to about 5%, except beside narrow peaks and in dips. Those at the Fermi level are averaged over about 0.1 eV, so beside a steep edge they take in its tail.", "The rest of the states lies in shells that aren't named, such as most elements' outer s, or in no orbital, as between the atoms. Most metals' empty p shells aren't projected on, so their neighbours' counts and shares take in part of that weight.", "These states are calculated without spin–orbit coupling, which would split Au 5d, Hf 5d and In 5p."], "values": {"filled_shells": {"Hf 5d": {"electrons_per_atom": 3.1, "centre_eV": -1.48, "lower_mark_eV": -4.6, "upper_mark_eV": -0.3}, "Au 5d": {"electrons_per_atom": 9.4, "centre_eV": -5.19, "lower_mark_eV": -5.4, "upper_mark_eV": -4.2}, "In 5s": {"electrons_per_atom": 1.1, "centre_eV": -6.54, "lower_mark_eV": -7.7, "upper_mark_eV": -3.3}, "In 5p": {"electrons_per_atom": 2.5, "centre_eV": -2.65, "lower_mark_eV": -4.9, "upper_mark_eV": -0.8}}, "states_at_the_fermi_level_per_eV_per_atom": 0.9, "mean_states_per_eV_per_atom_in_ranges_from_the_fermi_level": {"−1.5 to 0 eV": 1.12, "−0.3 to 0 eV": 1.0, "0 to 0.3 eV": 0.51, "0 to 1.5 eV": 0.88}, "shares_at_the_fermi_level_percent": {"Hf 5d": 87, "In 5p": 3, "Au 5d": 1, "the rest": 8}, "states_at_the_fermi_level_per_eV_per_atom_of_its_element": {"Hf 5d": 1.04, "Au 5d": 0.087, "In 5s": 0.016, "In 5p": 0.22}}, "structure": {"cell": {"a": 5.504}, "sites": [["Hf", "6f", 0.2465, 0, 0.5], ["Au", "1a", 0, 0, 0], ["In", "1b", 0.5, 0.5, 0.5]], "relaxed_in": "r²SCAN", "starting_structure": "a guess, made by putting other elements into a known structure and scaling its cell"}, "ground_state": {"method": "r²SCAN", "program": "our DFT code", "energy_above_hull_meV_per_atom": 44, "magnetic_order": "none"}, "notes_on_the_results": {"notes": ["Within 1.5 eV of the Fermi level the density of states, per eV and atom and averaged over about 0.1 eV, is highest (1.48) at +1.00 eV. It stays above half of that from +0.63 to +1.43 eV. Within 1.5 eV of the Fermi level it is lowest (0.34) at +0.25 eV."]}, "run_times": {"this_property": ["Our DFT code, r²SCAN single point with density of states (8 atoms, 7×7×7 k-mesh, 12×12×12 k-mesh for the density of states): 88 s on 4 vCPUs (Intel Xeon)."]}}